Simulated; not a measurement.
{"formula": "Na2Hg2PoO6", "space_group": "C2/m", "property": "band gap", "method": {"name": "HSE06, without phonons or spin–orbit coupling, but for the values that name the coupling", "program": "dft", "known_error": "In our tests on 150 semiconductors to which it gave 1 to 4 eV, HSE06 missed the measured gap by 0.3 eV on average, and was up to about 1 eV too narrow in ionic ones."}, "notes": ["HSE06's band edges were sought on its k-mesh, at points where the ground state's bands lie at or near their edges, and where its own levels pointed to a narrower gap. So a place that symmetry doesn't fix is usually taken from those bands, and is only rough.", "The change that spin–orbit coupling makes to the gap is from HSE06 made self-consistent with it.", "Coordinates of k are in the reciprocal axes of the conventional cell.", "The remaining notes are on the crystal's structure and ground state.", "Nearly all the compounds of Po from which the hull is built are copies of like elements' compounds, so a missing competing phase is likelier than usual."], "structure": {"cell": {"a": 5.926, "b": 10.222, "c": 5.882, "beta": 94.24}, "sites": [["Na", "4g", 0, 0.3402, 0], ["Hg", "4h", 0, 0.1574, 0.5], ["Po", "2a", 0, 0, 0], ["O", "4i", 0.2637, 0, 0.814], ["O", "8j", 0.1524, 0.1517, 0.2047]], "relaxed_in": "r²SCAN", "starting_structure": "a guess, made by putting other elements into another crystal's structure, with its cell estimated from like compounds, by learned potentials and a fit to DFT's volumes"}, "values": {"band_gap_eV": 2.75, "gap_type": "indirect", "valence_top_at": "zone-boundary point k = (0.5, 0.5, 0)", "conduction_bottom_at": "Γ", "least_direct_gap_eV": 3.07, "least_direct_gap_at": "near k = (0.14, 0.04, 0.09)", "band_gap_with_spin_orbit_eV": 2.78, "least_direct_gap_with_spin_orbit_eV": 3.09}, "ground_state": {"method": "r²SCAN", "program": "dft", "energy_above_hull_meV_per_atom": 22, "band_gap_eV": 1.77, "band_gap_with_spin_orbit_eV": 1.79, "magnetic_order": "none"}, "run_times": {"this_property": ["HSE06 single point with band energies, 2 runs (11 atoms, bands at 2 k-points): 17 s (3×3×3 k-mesh) and 31 s (4×4×4 k-mesh) on 16 vCPUs (Intel Xeon).", "HSE06+SOC single point with band energies (11 atoms, 3×3×3 k-mesh, bands at 2 k-points): 3.8 min on 16 vCPUs (Intel Xeon).", "Together these used 74 vCPU-minutes."]}}